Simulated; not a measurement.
{"material": "P-6m2 TaN(10-10) on F-43m CdS(100)", "family": "metals on semiconductors and insulators", "design": {"substrate": "CdS F-43m", "film": "TaN P-6m2", "fit": 1}, "method": "One abrupt interface between two stoichiometric slabs in vacuum, at 0 K, with the film strained to the substrate. Each crystal was relaxed beforehand in r²SCAN+rVV10 in VASP. The learned potential PET-MAD ranked its faces and endings, and with D3 chose the arrangement, and but for a ferromagnet set the film's thinning and inner displacements and each slab's far face, which DFT holds as they are. r²SCAN+rVV10 in our DFT code (PAW, 480 eV, dipole correction) relaxed up to 6 Å on each side of the interface, and the same atoms of each slab alone, for up to three pairs of endings. The values are those of the pair with the highest work of separation less what its two cuts cost in the potential. Band edges are those of the unstrained bulk crystals in HSE06, plus any spin–orbit shift from r²SCAN in VASP, lined up by the atoms' potentials in each slab's middle, and followed to the interface along any field there.", "check_against_measurements": {"summary": "The barriers were compared with published measurements on 249 pairs, whatever face was measured and with a pair's two barriers related by its measured gap, and were 0.45 eV off for electrons and 0.53 for holes (root mean square), with the largest misses on wide gaps. Their differences between two substrates under one metal beat predicting none, though for electrons only narrowly without the gaps of over 5 eV, but those between two metals on one substrate didn't: they were 0.44 eV off against 0.38, though 70% of those measured at 0.2 eV or more had the right sign. The works were compared with those of 62 pairs, mostly from liquid drops on ceramics or glass and then raised by 28% (the median by which the solid metals' calculated surface energies exceed their liquids' measured surface tensions), and were 0.76 J/m² too high on average, most of all on nitrides, SiC and diamond, and their differences were worse than predicting none (1.04 against 0.54 J/m²). The dipole is unchecked. Where two metals' barriers were calculated to differ by 0.65 eV or more, the measured difference was typically a third of that, so a ranking of metals is the calculation's, and may not hold in real contacts. The 25 electron barriers that were calculated at 0.6 eV or less, with 1.5 eV or more for holes, were 0.5 eV too low on average. About a fifth of the library was added after this comparison: most of its magnets, ordered alloys and semimetals, every crystal of over 24 atoms, and those with Pr, Nd or a noble gas. Eleven electron barriers with those metals, seven of them Cr's, were then 0.77 eV off, or 0.43 without Cr on BN, which was 2.2 eV too low. Three more were stopped unfinished.", "properties": {"electron barrier": {"bar": "missed, with an error in a change of substrate of 0.63 eV, against a bar of 0.40 and 1.31 for predicting no change", "least_change_taken_as_resolved": "0.65 eV"}, "hole barrier": {"bar": "missed, with an error in a change of substrate of 0.80 eV, against a bar of 0.40 and 1.71 for predicting no change", "least_change_taken_as_resolved": "0.8 eV"}}, "failed": {"a barrier's change between two metals on one substrate": "an error of 0.44 eV, against a bar of 0.40 and 0.38 for predicting no change", "work of separation": "an error in a change of 1.04 J/m², against a bar of 0.45 and 0.54 for predicting no change"}}, "known_limit": "Against measurements of liquid metals on crystals with a gap, this method's works of separation did worse than predicting no change. They are those of ideal, clean faces, and can be many times the measured ones, above all on diamond, SiC and nitrides. Where a line on other endings gives only their values, their warnings weren't printed. Such an ending may have a field, charge in its bands, next to no gap or rearranged atoms, as about half of those in a test of junctions did. Our DFT code often warns that a k-mesh, which is shifted off Γ, lacks the crystal's symmetry. For 107 bulk crystals with that warning, the HSE06 gaps were within 0.1 eV of VASP's. Its effect on the slabs is untested.", "warnings": ["CdS's bare levels, and so the dipole, are those of its partly filled plane, and may be far from a real surface's.", "Nothing tests whether the two crystals would react, or whether this interface could be grown. Other faces, endings or oxygen contents can give very different values."], "substrate": {"formula": "CdS", "space_group": "F-43m", "lattice_lengths_A": [5.862, 5.862, 5.862], "face": "(100)", "cells_in_the_ending": 2, "outer_planes_before_relaxing": "Cd, S₂ at 1.5 Å, Cd₂ at 2.9 Å", "hse06_gap_eV": 2.11, "spin_orbit_coupling_included": true, "bare_ionisation_energy_eV": 6.21, "bare_electron_affinity_eV": 4.1}, "film": {"formula": "TaN", "space_group": "P-6m2", "lattice_lengths_A": [2.931, 2.931, 2.881], "face": "(10-10)", "cells_in_the_ending": 1, "outer_planes_before_relaxing": "N, Ta at 0.8 Å, N at 2.5 Å", "bare_work_function_eV": 5.41}, "fit": "4 cells of TaN(10-10) on 2 of CdS(100), with [1-210] along [001], in 34.4 Å² and 72 atoms; the film is strained by +1.7% and +0.0% in the plane and −0.1% along its normal", "values": {"electron_barrier_eV": 1.27, "hole_barrier_eV": 0.84, "work_of_separation_J_per_m2": 0.61, "shortest_distance_across_A": 2.35, "interface_dipole_eV": 0.03}, "standard_errors": {}, "definitions": {"electron_barrier_eV": "The substrate's conduction edge less the Fermi level.", "hole_barrier_eV": "The Fermi level less the substrate's valence edge.", "work_of_separation_J_per_m2": "The energy to part the interface into two relaxed slabs, with the film still strained.", "shortest_distance_across_A": "The shortest distance between an atom of the substrate and one of the film.", "interface_dipole_eV": "How far joining raises the film's levels against the substrate's, from where a common vacuum level puts them."}, "search": ["the learned potential PET-MAD, with D3's dispersion, relaxed 32 placings of 2 pairs of endings, and has a work of separation of 0.60 J/m² for this one", "CdS(100) is made neutral by a partly filled outer plane, and ends, before relaxing and in 2 cells of its face, in Cd, S₂ at 1.5 Å, Cd₂ at 2.9 Å", "TaN ends, before relaxing and in one cell of its face, in N, Ta at 0.8 Å, N at 2.5 Å"], "other_endings": ["in the same DFT with CdS ending in S, Cd₂ at 1.5 Å, S₂ at 2.9 Å, which ranks 0.53 J/m² behind: electron barrier −0.05 eV, hole barrier 2.16 eV, dipole −0.25 eV and work of separation 0.38 J/m²"], "bonding": "shortest distance across 2.35 Å (N–Cd, the film's atom first); contacts within 1.17 times their covalent radii and 0.7 Å of both atoms' shortest: N–Cd 2.9 per nm² at 2.35 Å", "structure": {"cell_A": [[4.145, 4.145, 0.0], [-4.145, 4.145, 0.0], [0.0, 0.0, 48.0]], "symbols": "Cd S S Cd Cd S S Cd Cd S S Cd Cd S S Cd Cd S S Cd Cd S S Cd Cd S S Cd Cd S S Cd Ta N Ta N Ta N Ta N Ta N Ta N Ta N Ta N Ta N Ta N Ta N Ta N Ta N Ta N Ta N Ta N Ta N Ta N Ta N Ta N", "substrate_atoms": 32, "positions_from_the_learned_potential_A": [[0.0, 8.28, 6.9], [1.82, 4.14, 7.11], [-1.82, 4.14, 7.1], [-2.07, 6.21, 8.59], [2.07, 6.22, 8.6], [0.0, 2.06, 10.08], [-0.0, 6.23, 10.08], [-0.0, 0.0, 11.53], [-0.0, 4.15, 11.53], [2.07, 4.15, 13.0], [-2.07, 4.15, 13.0], [-2.07, 6.22, 14.46], [-2.07, 2.07, 14.46], [-0.0, 2.07, 15.93], [-0.0, 6.22, 15.93], [-4.15, 4.15, 17.39], [0.0, 4.15, 17.39], [2.07, 4.15, 18.86], [-2.07, 4.15, 18.86], [2.07, 2.07, 20.32], [-2.07, 2.07, 20.32], [-0.0, 2.07, 21.79], [-0.0, 6.22, 21.79], [-4.15, 4.15, 23.25], [0.0, 4.15, 23.25], [2.06, 4.14, 24.71], [-2.06, 4.14, 24.71], [-2.07, 6.22, 26.18], [2.07, 6.21, 26.18], [0.0, 1.81, 27.63], [0.0, 6.48, 27.62], [-0.01, 4.15, 27.99], [-2.07, 4.16, 41.1], [-2.07, 2.08, 40.29], [-3.11, 3.12, 38.6], [1.03, 5.19, 37.75], [-2.08, 4.15, 36.07], [-2.08, 2.08, 35.23], [1.03, 7.26, 33.53], [1.03, 5.19, 32.71], [-0.01, 6.26, 30.88], [-2.08, 2.08, 30.34], [-0.0, 6.23, 41.1], [-0.0, 4.16, 40.29], [-1.04, 5.19, 38.6], [-1.04, 3.12, 37.75], [-0.01, 6.23, 36.07], [-0.01, 4.16, 35.23], [-1.04, 5.19, 33.53], [-1.04, 3.12, 32.71], [-2.09, 4.16, 30.98], [-0.01, 4.15, 30.33], [-0.0, 2.09, 41.1], [-0.0, 0.01, 40.29], [-1.04, 1.04, 38.6], [3.1, 3.12, 37.75], [-0.01, 2.08, 36.07], [-0.01, 0.01, 35.23], [-1.04, 1.05, 33.53], [3.1, 3.12, 32.72], [2.08, 4.15, 30.98], [-0.01, 0.01, 30.37], [2.07, 4.16, 41.1], [2.07, 2.08, 40.29], [1.03, 3.12, 38.6], [1.03, 1.05, 37.75], [2.06, 4.15, 36.07], [2.07, 2.08, 35.23], [1.03, 3.12, 33.53], [1.03, 1.05, 32.72], [-0.01, 2.05, 30.88], [2.07, 2.08, 30.35]], "relaxed_positions_A": [[0.0, 8.28, 6.9], [1.82, 4.14, 7.11], [-1.82, 4.14, 7.1], [-2.07, 6.21, 8.59], [2.07, 6.22, 8.6], [0.0, 2.06, 10.08], [-0.0, 6.23, 10.08], [0.0, 0.0, 11.53], [0.0, 4.15, 11.53], [2.07, 4.15, 13.0], [-2.07, 4.15, 13.0], [-2.07, 6.22, 14.46], [-2.07, 2.07, 14.46], [0.0, 2.07, 15.93], [0.0, 6.22, 15.93], [-4.15, 4.15, 17.39], [0.0, 4.15, 17.39], [2.07, 4.15, 18.86], [-2.07, 4.15, 18.86], [2.07, 2.07, 20.32], [-2.07, 2.07, 20.32], [0.0, 2.07, 21.79], [0.0, 6.22, 21.79], [-4.15, 4.15, 23.25], [0.0, 4.15, 23.25], [2.06, 4.15, 24.71], [-2.06, 4.15, 24.71], [-2.07, 6.22, 26.18], [2.07, 6.22, 26.19], [0.0, 1.79, 27.65], [-0.0, 6.51, 27.65], [-0.0, 4.15, 27.97], [-2.07, 4.16, 41.09], [-2.07, 2.08, 40.28], [-3.11, 3.11, 38.6], [1.03, 5.19, 37.75], [-2.08, 4.15, 36.07], [-2.08, 2.08, 35.23], [1.03, 7.26, 33.53], [1.03, 5.18, 32.7], [-0.01, 6.25, 30.89], [-2.08, 2.08, 30.37], [0.0, 6.23, 41.09], [-0.0, 4.15, 40.28], [-1.04, 5.19, 38.6], [-1.04, 3.12, 37.75], [-0.01, 6.22, 36.07], [-0.0, 4.15, 35.23], [-1.04, 5.19, 33.53], [-1.04, 3.12, 32.7], [-2.09, 4.15, 30.98], [-0.01, 4.15, 30.32], [0.0, 2.08, 41.09], [-0.0, 0.01, 40.28], [-1.04, 1.04, 38.6], [3.1, 3.12, 37.75], [-0.01, 2.08, 36.07], [-0.0, 0.01, 35.23], [-1.04, 1.04, 33.53], [3.1, 3.12, 32.71], [2.08, 4.15, 30.98], [-0.01, 0.01, 30.42], [2.07, 4.16, 41.09], [2.07, 2.08, 40.28], [1.03, 3.11, 38.6], [1.03, 1.04, 37.75], [2.07, 4.15, 36.07], [2.07, 2.08, 35.23], [1.03, 3.12, 33.53], [1.04, 1.04, 32.71], [-0.0, 2.06, 30.89], [2.07, 2.08, 30.37]], "largest_force_eV_per_A": 0.026}, "run_times": ["structure search with the learned potential PET-MAD and D3 (72 atoms): 128 s on 16 vCPUs (AMD EPYC).", "r²SCAN+rVV10 potentials and edges of a bulk crystal in our DFT code (2 atoms): 13 s on 16 vCPUs (Intel Xeon).", "HSE06 band edges of a bulk crystal in our DFT code (2 atoms): 7 s on 16 vCPUs (Intel Xeon).", "r²SCAN+rVV10 relaxation of a slab in our DFT code, 5 runs (32 to 72 atoms): 24 to 266 s each on 16 vCPUs (AMD EPYC, Intel Xeon).", "r²SCAN+rVV10 single point of a slab in our DFT code, 5 runs (32 to 72 atoms): 34 to 233 s each on 16 vCPUs (AMD EPYC, Intel Xeon)."]}